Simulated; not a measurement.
{"property": "segregation of a dopant, solute or vacancy to a planar fault", "host": "Al", "host_structure": "fcc", "fault": "intrinsic stacking fault on (1 1 1)", "guest": "interstitial O", "series": ["Interstitials at the intrinsic stacking fault on (1 1 1) in fcc Al"], "definition": "A segregation energy is that of the cell with the guest at a site, less that with it at the reference, 12.1 Å from the fault's middle. A negative one means that the fault binds the guest.", "method": "r²SCAN in VASP 6.6.1, with plane waves and PAW, in a fixed periodic cell of 132 sites, in which the faults lie 25 Å apart and the guest 9.8 Å from its images. The learned potential PET-MAD, which knows no charge, relaxed 11 starts, in the empty spheres near the fault and far from it. r²SCAN relaxed every atom from 5 starts, among them the potential's lowest forms, with no shake to break a start's symmetry. It took the PAW files Al and O, and our own optimiser moved the atoms. Any Bader charges are critic2's, on VASP's grid, and any moments are within the PAW spheres. The plane waves had a cutoff of 500 eV, with Gaussian smearing of 0.2 eV, and energies are taken to zero width. It was relaxed on 4×4×1 k-points, and its energy is on 10×10×3. Each final structure was run with and without spin, on the coarser mesh, and the lower state kept. PBEsol and RPBE repeated the main sites as single points on r²SCAN's structures, at 500 and 500 eV. The structures were scaled by 1.007 for PBEsol and 1.018 for RPBE, which brings the pure host to that functional's own volume. There is no spin–orbit coupling, and no vibration or temperature. Neighbours are listed out to 3.44 Å, or to 1.22 times the nearest one's distance if that is more. The clean fault's and the perfect crystal's values are from smaller cells, with their own meshes and cutoffs.", "known_errors": "These segregation energies haven't been checked against measurements. Wider or longer cells, or denser k-meshes, moved the energies of ten substitutional solutes in nonmagnetic elemental metals by 0.005 eV (5%) on average, and at most by 0.02. Larger cells weren't tried in compounds. A search with three times the starts and no symmetry changed one of 13 cases drawn at random, none of them an interstitial, by over 0.01 eV. That was Ni in TiN, by 0.06, which can leave its site in several directions. A metal's expansion is an estimate, corrected by the finer mesh's stress and a guessed stiffness, and can differ by 0.05 Å from its relaxed structure's. Any checks and tests that are quoted were made in another program, our DFT code, on like cells. On six nonmagnetic solutes in metals, the two programs' segregation energies differed on average by 0.005 eV (6%) in r²SCAN, and 0.006 (9%) in PBEsol and RPBE.", "segregation_energy_on_the_lowest_site_found_in_the_fault's_own_layers_eV": {"r2SCAN": -0.001, "PBEsol": 0.008, "RPBE": 0.01}, "agreement": "Every method is within 0.01 of zero.", "sites": [{"height_ang": -0.7, "segregation_energy_eV": {"r2SCAN": 0.157}, "r2SCAN": {"neighbours_ang": "3 Al at 1.867, 1 Al at 1.933, 1 Al at 2.956, 3 Al at 3.320, 6 Al at 3.403", "bader_charge_e": -1.9, "segregation_on_the_coarser_mesh_eV": 0.186}}, {"height_ang": 1.59, "segregation_energy_eV": {"r2SCAN": 0.183}, "r2SCAN": {"neighbours_ang": "3 Al at 1.865, 1 Al at 1.942, 1 Al at 2.946, 3 Al at 3.317, 6 Al at 3.411", "bader_charge_e": -1.9, "segregation_on_the_coarser_mesh_eV": 0.21}}, {"height_ang": -2.88, "segregation_energy_eV": {"r2SCAN": -0.001, "PBEsol": 0.008, "RPBE": 0.01}, "r2SCAN": {"neighbours_ang": "4 Al at 1.868, 3 Al at 3.319, 6 Al at 3.333, 3 Al at 3.343", "bader_charge_e": -1.9, "segregation_on_the_coarser_mesh_eV": 0.05}}, {"height_ang": 4.08, "segregation_energy_eV": {"r2SCAN": 0.008}, "r2SCAN": {"neighbours_ang": "1 Al at 1.857, 3 Al at 1.867, 9 Al at 3.320, 3 Al at 3.357", "bader_charge_e": -1.9, "segregation_on_the_coarser_mesh_eV": 0.051}}, {"height_ang": -12.11, "role": "the reference", "stands_at_eV": 0.0, "r2SCAN": {"neighbours_ang": "4 Al at 1.865, 3 Al at 3.316, 9 Al at 3.333", "bader_charge_e": -1.9}}], "relaxation_volume_at_the_reference_from_the_cell's_pressure_r2SCAN_ang3": 9.4, "clean_fault_r2SCAN": {"energy_mJ_per_m2": 161, "expansion_along_the_normal_ang": 0.05, "volume_for_each_site_ang3": 15.9}, "perfect_crystal_r2SCAN": {"space_group": "Fm-3m (225)", "unstrained_cell_to_which_the_indices_refer": {"a_ang": 3.989, "b_ang": 3.989, "c_ang": 3.989, "alpha": 90.0, "beta": 90.0, "gamma": 90.0}, "bulk_modulus_at_fixed_shape_and_sites_GPa": 93}, "structures_r2SCAN": {"about": "The atoms are those nearest the guest, in Å from it, with z along the fault's normal.", "cell_ang": [[8.462, -4.885, 0.0], [0.0, 9.771, 0.0], [0.0, 0.0, 25.387]], "at_a_height_of_-2.88_ang": ["O 0.000 0.000 0.000", "Al 1.521 0.878 -0.635", "Al 0.000 -1.756 -0.635", "Al -1.521 0.878 -0.635", "Al 0.000 0.000 1.871", "Al -2.826 -1.632 -0.606", "Al 2.826 -1.632 -0.606", "Al 0.000 3.263 -0.606", "Al 1.420 2.466 1.735", "Al 2.845 -0.003 1.735", "Al -1.426 -2.463 1.735", "Al 1.426 -2.463 1.735", "Al -2.845 -0.003 1.735", "Al -1.420 2.466 1.735", "Al -1.423 -0.822 -2.911", "Al 0.000 1.643 -2.911", "Al 1.423 -0.822 -2.911", "Al 1.415 -4.101 -0.599", "Al -2.844 3.276 -0.599", "Al 2.841 1.640 -2.924", "Al 0.000 -3.281 -2.924", "Al -2.841 1.640 -2.924", "Al 1.421 0.820 4.087", "Al 0.000 -1.641 4.087", "Al -1.421 0.820 4.087", "Al -4.228 -2.441 1.726", "Al 0.000 4.882 1.726", "Al 4.228 -2.441 1.726", "Al 4.230 -0.809 -2.911", "Al -2.815 -3.259 -2.911"], "at_the_reference": ["O 0.000 0.000 0.000", "Al -1.525 0.880 -0.617", "Al 0.000 -1.760 -0.617", "Al 1.525 0.880 -0.617", "Al 0.000 0.000 1.867", "Al -2.826 -1.631 -0.592", "Al 2.826 -1.631 -0.592", "Al 0.000 3.263 -0.592", "Al 1.428 2.455 1.741", "Al 2.840 0.010 1.741", "Al -1.412 -2.465 1.741", "Al 1.412 -2.465 1.741", "Al -2.840 0.010 1.741", "Al -1.428 2.455 1.741", "Al -1.425 -0.823 -2.900", "Al 0.000 1.646 -2.900", "Al 1.425 -0.823 -2.900", "Al -2.844 3.276 -0.583", "Al 1.415 -4.101 -0.583", "Al -1.419 -0.819 4.067", "Al 0.000 1.638 4.067", "Al 1.419 -0.819 4.067", "Al 2.839 1.639 -2.912", "Al 0.000 -3.279 -2.912", "Al -2.839 1.639 -2.912", "Al -4.217 -2.435 1.740", "Al 0.000 4.869 1.740", "Al 4.217 -2.435 1.740", "Al 0.000 0.000 -5.194", "Al -1.415 4.072 -2.903"]}, "run_times": ["r²SCAN relaxation of the perfect crystal, in VASP (1 atoms): 258 s on 16 vCPUs (AMD EPYC).", "r²SCAN relaxation of a fault, with single points of it and of the perfect crystal, in VASP (11 atoms): 968 s on 32 vCPUs (AMD EPYC).", "a search of a guest's sites and forms on the learned potential PET-MAD (132 atoms): 53 s on 16 vCPUs (AMD EPYC).", "r²SCAN runs of the wide cell without a guest, in VASP, 2 runs (132 atoms): 4,060 to 8,801 s each on 32 vCPUs (AMD EPYC).", "r²SCAN relaxation and single point of a guest at one site, in VASP, 5 runs (133 atoms): 8,139 to 13,988 s each on 32 vCPUs (AMD EPYC).", "PBEsol search for the perfect crystal's volume, in VASP (1 atoms): 50 s on 16 vCPUs (AMD EPYC).", "PBEsol single points on r²SCAN's structures, in VASP, 2 runs (133 atoms): 2,707 to 3,072 s each on 32 vCPUs (AMD EPYC).", "RPBE search for the perfect crystal's volume, in VASP (1 atoms): 55 s on 16 vCPUs (AMD EPYC).", "RPBE single points on r²SCAN's structures, in VASP, 2 runs (133 atoms): 3,057 to 3,430 s each on 32 vCPUs (AMD EPYC)."]}